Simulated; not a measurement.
{"formula": "Cd4Al6O12Se", "space_group": "I-43m", "property": "elastic stiffness", "method": {"name": "r²SCAN, from the stresses under strains of about 1% with the atoms relaxed, at 0 K", "program": "dft", "known_error": "In our tests of r²SCAN on semiconductors and insulators without moments, the bulk modulus was typically 6% from the measured one (167 crystals), and the shear modulus 4%, mostly too high (57)."}, "notes": ["The constants are the independent ones, in Voigt's notation.", "The first three moduli are a polycrystal's, as Hill's means of Reuss's and Voigt's bounds, and they give the sound speeds and the Debye temperature. The hydrostatic bulk modulus is a single crystal's, in the limit of zero pressure. The minimum conductivity is Cahill's estimate of what vibrations alone would carry in the same solid fully disordered, at high temperature, and isn't the crystal's.", "An elastically stable crystal can still have unstable vibrations.", "The remaining notes are on the crystal's structure and ground state.", "The gap in r²SCAN is typically 20 to 30% too narrow, by our tests."], "structure": {"cell": {"a": 8.896}, "sites": [["Cd", "8c", 0.1713, 0.1713, 0.1713], ["Al", "12d", 0.25, 0.5, 0], ["O", "24g", 0.1416, 0.1416, 0.4157], ["Se", "2a", 0, 0, 0]], "relaxed_in": "r²SCAN", "starting_structure": "a guess, made by putting other elements into another crystal's structure, and relaxing or resizing it with learned potentials"}, "values": {"bulk_modulus_GPa": 108, "shear_modulus_GPa": 34.1, "young_modulus_GPa": 92.6, "poisson_ratio": 0.36, "elastically_stable": true, "elastic_constants_GPa": {"C11": 142, "C12": 90.4, "C44": 40.9}, "density_g_per_cm3": 4.16, "hydrostatic_bulk_modulus_GPa": 108, "bulk_modulus_bounds_GPa": [108, 108], "shear_modulus_bounds_GPa": [33.3, 34.9], "universal_anisotropy_index": 0.25, "bulk_over_shear_modulus": 3.16, "young_moduli_along_x_y_z_GPa": [72.2, 72.2, 72.2], "linear_compressibilities_along_x_y_z_per_TPa": [3.09, 3.09, 3.09], "longitudinal_sound_speed_km_per_s": 6.07, "transverse_sound_speed_km_per_s": 2.86, "mean_sound_speed_km_per_s": 3.22, "debye_temperature_K": 386, "minimum_lattice_thermal_conductivity_W_per_m_K": 1.1}, "ground_state": {"method": "r²SCAN", "program": "dft", "energy_above_hull_meV_per_atom": 0, "magnetic_order": "none"}, "run_times": {"this_property": ["r²SCAN relaxation in a fixed cell for the elastic constants, 3 runs (23 atoms, 4×4×4 k-mesh): from 18 s (2 steps) to 31 s (5 steps) on 16 vCPUs (Intel Xeon), summing to 69 s."]}}